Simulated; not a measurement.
{"series": "Wet etching by OH⁻, with 3 further water molecules: Si(NH₂)₃ bound to N", "what_changes": "the group that leaves", "about": "These values are gathered from the members' own records, and the series may have further members that aren't given here. A pair of members is compared in the methods that have both. The methods disagree on it if two put it in opposite orders, each by more than any stated margin, and it's otherwise too close to tell if one is within that margin. Signs are counted likewise. A percentage is null where the mean size is within the margin. Agreement between methods doesn't show that they're right.", "quantities": [{"quantity": "the free-energy barrier at 25 °C, in kJ/mol, as the largest rise from the separate reactants, their complex or an intermediate", "methods_and_checks": ["Each cluster is a free molecule, whose name gives the bond that breaks after a dash, or as atoms 1 and 2 of its SMILES, and one step's rate isn't a film's etch rate. The functionals' values are def2-TZVPD single points by PySCF 2.15.1, in SMD water unless another continuum is named, on B3LYP-D4's structures, which a learned potential proposed, and with B3LYP-D4's vibrations. Any CCSD(T) is Psi4 1.11's DLPNO, with MP2's correction to the basis limit and ωB97M-V's solvation. The separate reactants are the cluster alone, and the etchant with its waters, each at 1 mol/L but for water, which is pure. Every method's barrier is along the path whose top is the lowest found by ωB97M-V, though it may start from a minimum beside that path, and every method's highest free energy is on that same path, which needn't be the lowest by the other methods. These calculations missed their check against measurements. ωB97M-V's barriers are 13 kJ/mol (17%) off on average for molecules in water, and order 49 of 53 clearly different pairs rightly, but its differences are about as far off as the measured ones are large. Against films' etch rates it's 27 kJ/mol (30%) off for Si, Ge and their compounds, and 44 (54%) too low for metals' oxides. It orders only 24 of 35 clear pairs of films rightly, and wrongly makes nitride faster than silica in dilute HF, and Ge slower than Si in H₂O₂.", "Water's own path also runs in such a bath, so a barrier above water's doesn't mean that this etchant slows the step."], "members": [{"member": "Si(NH₂)₃–NH₂", "note": "Associative.", "ωB97M-V": 70.4, "PBE0-D3(BJ)": 73.6, "r²SCAN-D4": 66.9, "LC-ωPBE-D3(BJ)": 77.3, "CCSD(T)": 74.5, "ωB97M-V in C-PCM": 72.8}, {"member": "Si(NH₂)₃–NHSiH₃", "note": "Associative.", "ωB97M-V": 66.9, "PBE0-D3(BJ)": 67.7, "r²SCAN-D4": 61.2, "LC-ωPBE-D3(BJ)": 69.7, "CCSD(T)": 69.2, "ωB97M-V in C-PCM": 77.7}, {"member": "Si(NH₂)₃–N(SiH₃)₂", "note": "Associative.", "ωB97M-V": 60.8, "PBE0-D3(BJ)": 64.4, "r²SCAN-D4": 58.4, "LC-ωPBE-D3(BJ)": 67.1, "CCSD(T)": 66.4, "ωB97M-V in C-PCM": 64.2}, {"member": "Si(NH₂)₃–NHSi(NH₂)₃", "note": "Associative.", "ωB97M-V": 72.2, "PBE0-D3(BJ)": 71.7, "r²SCAN-D4": 66.9, "LC-ωPBE-D3(BJ)": 77.6, "ωB97M-V in C-PCM": 87.5}, {"member": "Si(NH₂)₃–NHSi(OH)₃", "note": "Associative.", "ωB97M-V": 53.6, "PBE0-D3(BJ)": 50.9, "r²SCAN-D4": 49.2, "LC-ωPBE-D3(BJ)": 51.6}, {"member": "Si(NH₂)₃–NHSiF₃", "note": "Associative.", "ωB97M-V": 68.2, "PBE0-D3(BJ)": 67.5, "r²SCAN-D4": 61.8, "LC-ωPBE-D3(BJ)": 73.2, "ωB97M-V in C-PCM": 72.2}, {"member": "Si(NH₂)₃–NHSi(CH₃)₃", "note": "Associative.", "ωB97M-V": 71.5, "PBE0-D3(BJ)": 76.4, "r²SCAN-D4": 69.5, "LC-ωPBE-D3(BJ)": 77.8, "ωB97M-V in C-PCM": 81.7}, {"member": "Si(NH₂)₃–NHCH₃", "note": "Associative.", "ωB97M-V": 75.2, "PBE0-D3(BJ)": 78.3, "r²SCAN-D4": 70.4, "LC-ωPBE-D3(BJ)": 82.6, "CCSD(T)": 80.0, "ωB97M-V in C-PCM": 80.9}, {"member": "Si(NH₂)₃–N(CH₃)₂", "note": "Associative.", "ωB97M-V": 67.1, "PBE0-D3(BJ)": 69.9, "r²SCAN-D4": 58.9, "LC-ωPBE-D3(BJ)": 71.8, "ωB97M-V in C-PCM": 76.0}, {"member": "Si(NH₂)₃–N(CH₃)SiH₃", "note": "Associative.", "ωB97M-V": 64.4, "PBE0-D3(BJ)": 67.7, "r²SCAN-D4": 61.3, "LC-ωPBE-D3(BJ)": 70.7}, {"member": "Si(NH₂)₃–NHBH₂", "note": "Associative.", "ωB97M-V": 68.2, "PBE0-D3(BJ)": 68.3, "r²SCAN-D4": 63.2, "LC-ωPBE-D3(BJ)": 78.2, "CCSD(T)": 72.0, "ωB97M-V in C-PCM": 73.1}]}, {"quantity": "the path's highest free energy above the separate reactants at 25 °C, in kJ/mol", "methods_and_checks": ["Each cluster is a free molecule, whose name gives the bond that breaks after a dash, or as atoms 1 and 2 of its SMILES, and one step's rate isn't a film's etch rate. The functionals' values are def2-TZVPD single points by PySCF 2.15.1, in SMD water unless another continuum is named, on B3LYP-D4's structures, which a learned potential proposed, and with B3LYP-D4's vibrations. Any CCSD(T) is Psi4 1.11's DLPNO, with MP2's correction to the basis limit and ωB97M-V's solvation. The separate reactants are the cluster alone, and the etchant with its waters, each at 1 mol/L but for water, which is pure. Every method's barrier is along the path whose top is the lowest found by ωB97M-V, though it may start from a minimum beside that path, and every method's highest free energy is on that same path, which needn't be the lowest by the other methods. These calculations missed their check against measurements. ωB97M-V's barriers are 13 kJ/mol (17%) off on average for molecules in water, and order 49 of 53 clearly different pairs rightly, but its differences are about as far off as the measured ones are large. Against films' etch rates it's 27 kJ/mol (30%) off for Si, Ge and their compounds, and 44 (54%) too low for metals' oxides. It orders only 24 of 35 clear pairs of films rightly, and wrongly makes nitride faster than silica in dilute HF, and Ge slower than Si in H₂O₂.", "Water's own path also runs in such a bath, so a barrier above water's doesn't mean that this etchant slows the step."], "members": [{"member": "Si(NH₂)₃–NH₂", "ωB97M-V": 70.4, "PBE0-D3(BJ)": 73.6, "r²SCAN-D4": 66.9, "LC-ωPBE-D3(BJ)": 77.3, "CCSD(T)": 74.5, "ωB97M-V in C-PCM": 72.8}, {"member": "Si(NH₂)₃–NHSiH₃", "ωB97M-V": 66.9, "PBE0-D3(BJ)": 67.7, "r²SCAN-D4": 61.2, "LC-ωPBE-D3(BJ)": 69.7, "CCSD(T)": 69.2, "ωB97M-V in C-PCM": 77.7}, {"member": "Si(NH₂)₃–N(SiH₃)₂", "ωB97M-V": 60.8, "PBE0-D3(BJ)": 64.4, "r²SCAN-D4": 58.4, "LC-ωPBE-D3(BJ)": 67.1, "CCSD(T)": 66.4, "ωB97M-V in C-PCM": 64.2}, {"member": "Si(NH₂)₃–NHSi(NH₂)₃", "ωB97M-V": 72.2, "PBE0-D3(BJ)": 71.7, "r²SCAN-D4": 66.9, "LC-ωPBE-D3(BJ)": 77.6, "ωB97M-V in C-PCM": 87.5}, {"member": "Si(NH₂)₃–NHSi(OH)₃", "ωB97M-V": 48.6, "PBE0-D3(BJ)": 45.9, "r²SCAN-D4": 38.7, "LC-ωPBE-D3(BJ)": 51.6}, {"member": "Si(NH₂)₃–NHSiF₃", "ωB97M-V": 68.2, "PBE0-D3(BJ)": 67.5, "r²SCAN-D4": 61.8, "LC-ωPBE-D3(BJ)": 73.2, "ωB97M-V in C-PCM": 72.2}, {"member": "Si(NH₂)₃–NHSi(CH₃)₃", "ωB97M-V": 71.5, "PBE0-D3(BJ)": 76.4, "r²SCAN-D4": 69.5, "LC-ωPBE-D3(BJ)": 77.8, "ωB97M-V in C-PCM": 81.7}, {"member": "Si(NH₂)₃–NHCH₃", "ωB97M-V": 75.2, "PBE0-D3(BJ)": 78.3, "r²SCAN-D4": 70.4, "LC-ωPBE-D3(BJ)": 82.6, "CCSD(T)": 80.0, "ωB97M-V in C-PCM": 80.9}, {"member": "Si(NH₂)₃–N(CH₃)₂", "ωB97M-V": 67.1, "PBE0-D3(BJ)": 69.9, "r²SCAN-D4": 58.9, "LC-ωPBE-D3(BJ)": 71.8, "ωB97M-V in C-PCM": 76.0}, {"member": "Si(NH₂)₃–N(CH₃)SiH₃", "ωB97M-V": 64.4, "PBE0-D3(BJ)": 67.7, "r²SCAN-D4": 61.3, "LC-ωPBE-D3(BJ)": 70.7}, {"member": "Si(NH₂)₃–NHBH₂", "ωB97M-V": 68.2, "PBE0-D3(BJ)": 68.3, "r²SCAN-D4": 62.4, "LC-ωPBE-D3(BJ)": 78.2, "CCSD(T)": 72.0, "ωB97M-V in C-PCM": 73.1}]}]}